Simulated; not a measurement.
{"material": "Pnma Li₃PO₄(100) on P3₁21 BaZnO₂(0001)", "family": "junctions of semiconductors and insulators", "design": {"substrate": "BaZnO2", "film": "Li3PO4", "fit": 1}, "method": "One abrupt interface between two stoichiometric slabs in vacuum, at 0 K, with the film strained to the substrate. Indices are on the axes of each space group's standard setting. Each crystal was relaxed beforehand in r²SCAN+rVV10 in VASP. The learned potential PET-MAD ranked its faces and endings, and with D3 chose the arrangement, and but for magnetic metals and some other magnets set the film's thinning and inner displacements and each slab's far face, which DFT holds as they are. r²SCAN+rVV10 in our DFT code (PAW, 480 eV, dipole correction) relaxed up to 6 Å on each side of the interface, and the same atoms of each slab alone, for up to three pairs of endings. The values are those of the pair with the highest work of separation less the cost of its two cuts, which is the potential's less what the bare slabs gain in DFT. Band edges are those of the unstrained bulk crystals in HSE06, plus any spin–orbit shift from r²SCAN in VASP, lined up by the atoms' potentials in each slab's middle, and followed to the interface along any field there.", "check_against_measurements": {"summary": "The valence offsets were compared with published measurements on 103 pairs, whatever face was measured, and the conduction offsets on 40, many of them derived from measured gaps. They were 0.91 and 0.93 eV off (root mean square). Half of the valence offsets were within 0.38 eV, but 19 missed by over 1 eV, and the worst by 3.9 eV. Sorted afterwards, those with a face that is said to be made neutral by a partly filled plane, or with a warning of a field, did no better than predicting no change, and those with a gap of over 6 eV were about 1.2 eV off. The work and the dipole are unchecked. About a fifth of the library was added after this comparison: most of its magnets, ordered alloys and semimetals, every crystal of over 24 atoms, and those with Pr, Nd or a noble gas.", "properties": {"valence offset": {"bar": "missed, with a mean error in a change of 0.92 eV, against a bar of 0.35 and 1.76 for predicting no change", "least_change_taken_as_resolved": "0.95 eV"}, "conduction offset": {"bar": "missed, with a mean error in a change of 0.70 eV, against a bar of 0.35 and 1.42 for predicting no change", "least_change_taken_as_resolved": "0.95 eV"}}}, "warnings": ["Only those faces of Li₃PO₄ that have small cells were tried, so it may have one of lower energy.", "Nothing tests how far the two crystals would react in time, or whether this interface could be grown. Other faces, endings or oxygen contents can give very different values."], "caution": "Some of these results are doubtful; see the notes after them.", "substrate": {"formula": "BaZnO2", "space_group": "P3_121", "lattice_lengths_A": [5.863, 5.863, 6.701], "face": "(0001)", "cells_in_the_ending": 2, "outer_planes_before_relaxing": "O, Zn₂ at 0.8 Å, Ba₂O₂ at 1.8 Å, O₂ at 2.2 Å", "on_the_relaxed_bare_face": "each element's outermost atom lies at a depth of 0.0 Å for O, 0.2 Å for Zn and 0.7 Å for Ba", "hse06_gap_eV": 3.98, "r2scan_rvv10_gap_without_spin_orbit_coupling_eV": 2.82, "spin_orbit_coupling_included": true, "bare_ionisation_energy_eV": 5.79, "bare_electron_affinity_eV": 1.81}, "film": {"formula": "Li3PO4", "space_group": "Pnma", "lattice_lengths_A": [10.405, 6.064, 4.876], "face": "(100)", "cells_in_the_ending": 1, "outer_planes_before_relaxing": "Li₂O₂, LiPO at 0.8 Å, O at 1.2 Å, LiO at 2.4 Å", "on_the_relaxed_bare_face": "each element's outermost atom lies at a depth of 0.0 Å for O, 0.1 Å for Li and 0.7 Å for P", "note": "The lattice lengths are the unstrained crystal's, and the bare levels the strained film's.", "hse06_gap_eV": 7.96, "r2scan_rvv10_gap_without_spin_orbit_coupling_eV": 6.7, "spin_orbit_coupling_included": false, "bare_ionisation_energy_eV": 7.58, "bare_electron_affinity_eV": -0.39}, "fit": "2 cells of Li₃PO₄(100) on 2 of BaZnO₂(0001), with [010] along [11-20], in 59.5 Å² and 200 atoms; the film is strained by +4.1% and −3.3% in the plane and +0.4% along its normal", "values": {"valence_offset_eV": -1.68, "conduction_offset_eV": 2.31, "work_of_separation_J_per_m2": 1.37, "shortest_distance_across_A": 1.95, "interface_dipole_eV": 0.11, "alignment": "straddling (type I), with the lower conduction edge in BaZnO₂ and the higher valence edge in BaZnO₂"}, "standard_errors": {}, "definitions": {"valence_offset_eV": "The film's valence edge less the substrate's.", "conduction_offset_eV": "The film's conduction edge less the substrate's.", "work_of_separation_J_per_m2": "The energy to part the interface into two relaxed slabs, with the film still strained.", "shortest_distance_across_A": "The shortest distance between an atom of the substrate and one of the film.", "interface_dipole_eV": "How far joining raises the film's levels against the substrate's, from where a common vacuum level puts them."}, "search": ["the learned potential PET-MAD, with D3's dispersion, relaxed 48 placings of 3 pairs of endings, and has a work of separation of 1.50 J/m² for this one", "BaZnO₂(0001) is made neutral by a partly filled outer plane, and ends, before relaxing and in 2 cells of its face, in O, Zn₂ at 0.8 Å, Ba₂O₂ at 1.8 Å, O₂ at 2.2 Å", "Li₃PO₄ ends, before relaxing and in one cell of its face, in Li₂O₂, LiPO at 0.8 Å, O at 1.2 Å, LiO at 2.4 Å"], "other_endings": ["in the same DFT with BaZnO₂ ending in Ba₂O, O₂ at 0.6 Å, Zn₂ at 1.4 Å, Ba₂O₂ at 2.4 Å, which ranks 0.35 J/m² behind: valence offset −1.35 eV, conduction offset +2.63 eV, dipole +1.87 eV and work of separation 1.02 J/m², with a bare ionisation energy of 4.35 eV for BaZnO₂ and Li–O nearest across (its joined cell's furthest atom, of Ba, moved 0.39 Å)", "in the same DFT with BaZnO₂ ending in BaO₂, Zn₂ at 1.1 Å, Ba₂O₂ at 2.1 Å, O₂ at 2.5 Å, which ranks 0.53 J/m² behind: valence offset −1.43 eV, conduction offset +2.56 eV, dipole +0.80 eV and work of separation 0.76 J/m², with a bare ionisation energy of 5.34 eV for BaZnO₂ and Li–O nearest across (its joined cell's furthest atom, of Zn, moved 0.52 Å)"], "bonding": "shortest distance across 1.95 Å (Li–O, the film's atom first); contacts within 1.17 times their covalent radii and 0.7 Å of both atoms' shortest: Li–O 8.4 per nm² at 1.95–2.20 Å, O–Zn 3.4 per nm² at 2.01–2.11 Å, Li–Zn 3.4 per nm² at 2.61–2.71 Å, O–Ba 3.4 per nm² at 2.77–2.78 Å", "structure": {"cell_A": [[5.863, 0.0, 0.0], [0.0, 10.155, 0.0], [0.0, 0.0, 53.76]], "symbols": "O Ba Ba O O Zn Zn O O Ba Ba O O Zn Zn O O Ba Ba O O Zn Zn O O Ba Ba O O Zn Zn O O Ba Ba O O Zn Zn O O Ba Ba O O Zn Zn O O Ba Ba O O Zn Zn O O Ba Ba O O Zn Zn O O Ba Ba O O Zn Zn O Li Li O O O P Li O O Li P O O O Li Li Li Li O O O P Li O O Li P O O O Li Li Li Li O O O P Li O O Li P O O O Li Li Li Li O O O P Li O O Li P O O O Li Li Li Li O O O P Li O O Li P O O O Li Li Li Li O O O P Li O O Li P O O O Li Li Li Li O O O P Li O O Li P O O O Li Li Li Li O O O P Li O O Li P O O O Li Li", "substrate_atoms": 72, "positions_from_the_learned_potential_A": [[0.48, 2.33, 7.16], [1.73, 0.1, 7.32], [5.31, 4.64, 7.09], [3.47, 3.7, 8.16], [0.63, 8.07, 7.7], [4.93, 8.24, 8.63], [1.76, 3.04, 8.42], [3.65, 9.53, 9.01], [0.68, 4.42, 9.31], [4.81, 1.91, 9.46], [1.96, 6.72, 9.54], [1.62, 1.46, 9.74], [4.55, 6.75, 9.84], [2.48, 10.13, 10.59], [5.26, 5.14, 10.62], [1.67, 8.64, 11.47], [4.51, 3.64, 11.56], [4.89, 8.45, 11.85], [1.89, 3.33, 11.71], [3.77, 0.65, 11.98], [0.81, 5.74, 12.01], [4.65, 2.1, 12.86], [1.72, 7.18, 12.86], [3.44, 7.22, 13.7], [0.51, 2.15, 13.7], [2.03, 0.0, 13.98], [4.96, 5.08, 13.98], [3.44, 2.93, 14.26], [0.51, 8.01, 14.26], [4.65, 8.05, 15.1], [1.72, 2.97, 15.1], [3.75, 9.52, 15.93], [0.82, 4.44, 15.93], [4.85, 1.76, 16.21], [1.92, 6.83, 16.21], [1.6, 1.51, 16.49], [4.54, 6.59, 16.49], [2.43, 0.0, 17.33], [5.36, 5.08, 17.33], [1.6, 8.64, 18.17], [4.54, 3.56, 18.17], [4.85, 8.4, 18.45], [1.92, 3.32, 18.45], [3.75, 0.63, 18.72], [0.82, 5.71, 18.72], [4.65, 2.1, 19.56], [1.72, 7.18, 19.56], [3.44, 7.22, 20.4], [0.51, 2.15, 20.4], [2.03, 0.0, 20.68], [4.96, 5.08, 20.68], [3.44, 2.93, 20.96], [0.51, 8.01, 20.96], [4.62, 8.04, 21.81], [1.76, 2.96, 21.81], [3.82, 9.55, 22.72], [0.9, 4.44, 22.56], [4.9, 1.76, 22.8], [1.82, 6.76, 22.81], [1.7, 1.54, 23.27], [4.47, 6.52, 23.08], [2.47, 0.05, 24.17], [4.65, 5.31, 24.58], [1.57, 8.63, 24.72], [4.43, 3.4, 24.71], [4.85, 8.31, 25.08], [1.61, 3.71, 24.99], [3.73, 0.47, 25.88], [0.39, 5.95, 25.56], [4.36, 2.18, 26.1], [1.9, 7.14, 25.91], [3.36, 5.93, 26.02], [2.44, 2.53, 46.57], [5.24, 2.53, 46.57], [2.58, 5.71, 46.67], [5.1, 5.71, 46.67], [3.84, 3.62, 45.97], [3.84, 5.18, 45.97], [0.91, 5.64, 45.81], [0.91, 2.68, 45.52], [3.84, 5.68, 44.5], [3.84, 2.67, 44.23], [0.91, 3.22, 44.07], [0.91, 4.76, 44.08], [2.16, 2.69, 43.34], [5.52, 2.69, 43.34], [2.36, 5.74, 43.3], [5.32, 5.75, 43.3], [2.39, 3.22, 41.52], [5.29, 3.21, 41.53], [2.59, 5.22, 41.46], [5.09, 5.24, 41.47], [3.84, 2.23, 40.72], [3.84, 5.76, 40.72], [0.91, 5.2, 40.55], [0.91, 3.17, 40.31], [3.84, 5.21, 39.29], [3.84, 3.18, 39.04], [0.9, 2.62, 38.87], [0.9, 6.15, 38.88], [2.15, 3.15, 38.13], [5.52, 3.14, 38.13], [2.35, 5.16, 38.07], [5.32, 5.17, 38.07], [2.39, 2.63, 36.3], [5.28, 2.63, 36.29], [2.58, 5.67, 36.24], [5.08, 5.7, 36.24], [3.84, 3.62, 35.49], [3.83, 5.16, 35.5], [0.9, 5.72, 35.33], [0.91, 2.67, 35.08], [3.84, 5.71, 34.06], [3.84, 2.65, 33.82], [0.91, 3.22, 33.64], [0.91, 4.76, 33.65], [2.16, 2.71, 32.9], [5.52, 2.69, 32.9], [2.35, 5.75, 32.84], [5.32, 5.75, 32.85], [2.36, 3.19, 31.06], [5.27, 3.19, 31.08], [2.58, 5.19, 30.99], [5.09, 5.2, 31.05], [3.82, 2.24, 30.24], [3.86, 5.74, 30.3], [0.88, 5.14, 30.05], [0.85, 3.09, 29.76], [3.92, 5.22, 28.85], [3.9, 3.31, 28.65], [0.94, 2.54, 28.33], [0.92, 6.2, 28.48], [2.18, 3.14, 27.63], [5.51, 2.96, 27.53], [2.48, 5.28, 27.64], [5.13, 5.78, 27.22], [2.44, 7.61, 46.57], [5.24, 7.61, 46.57], [2.58, 0.63, 46.67], [5.1, 0.63, 46.67], [3.84, 8.7, 45.97], [3.84, 0.11, 45.97], [0.91, 0.57, 45.81], [0.91, 7.76, 45.52], [3.84, 0.61, 44.5], [3.84, 7.75, 44.23], [0.91, 8.3, 44.07], [0.91, 9.84, 44.08], [2.16, 7.76, 43.34], [5.52, 7.77, 43.34], [2.36, 0.67, 43.3], [5.32, 0.67, 43.3], [2.39, 8.3, 41.52], [5.29, 8.28, 41.53], [2.59, 0.15, 41.46], [5.09, 0.17, 41.47], [3.84, 7.3, 40.72], [3.84, 0.68, 40.72], [0.91, 0.12, 40.55], [0.91, 8.25, 40.31], [3.84, 0.13, 39.29], [3.84, 8.26, 39.04], [0.9, 7.7, 38.87], [0.9, 1.08, 38.88], [2.15, 8.23, 38.13], [5.52, 8.21, 38.13], [2.35, 0.09, 38.07], [5.32, 0.09, 38.07], [2.39, 7.71, 36.3], [5.28, 7.7, 36.29], [2.58, 0.59, 36.24], [5.08, 0.62, 36.24], [3.84, 8.69, 35.49], [3.83, 0.08, 35.5], [0.9, 0.65, 35.33], [0.91, 7.74, 35.08], [3.84, 0.63, 34.06], [3.84, 7.73, 33.82], [0.91, 8.29, 33.64], [0.91, 9.84, 33.65], [2.16, 7.78, 32.9], [5.52, 7.76, 32.9], [2.35, 0.67, 32.84], [5.32, 0.68, 32.85], [2.41, 8.3, 31.11], [5.28, 8.31, 31.11], [2.6, 0.18, 31.04], [5.11, 0.2, 31.02], [3.84, 7.29, 30.31], [3.84, 0.7, 30.29], [0.94, 0.14, 30.09], [0.92, 8.31, 29.91], [3.83, 0.12, 28.86], [3.78, 8.26, 28.66], [0.88, 7.73, 28.49], [0.99, 1.0, 28.3], [2.11, 8.25, 27.69], [5.47, 8.22, 27.76], [2.52, 0.07, 27.41], [5.28, 0.03, 27.72]], "relaxed_positions_A": [[0.48, 2.33, 7.16], [1.73, 0.1, 7.32], [5.31, 4.64, 7.09], [3.47, 3.7, 8.16], [0.63, 8.07, 7.7], [4.93, 8.24, 8.63], [1.76, 3.04, 8.42], [3.65, 9.53, 9.01], [0.68, 4.42, 9.31], [4.81, 1.91, 9.46], [1.96, 6.72, 9.54], [1.62, 1.46, 9.74], [4.55, 6.75, 9.84], [2.48, 10.13, 10.59], [5.26, 5.14, 10.62], [1.67, 8.64, 11.47], [4.51, 3.64, 11.56], [4.89, 8.45, 11.85], [1.89, 3.33, 11.71], [3.77, 0.65, 11.98], [0.81, 5.74, 12.01], [4.65, 2.1, 12.86], [1.72, 7.18, 12.86], [3.44, 7.22, 13.7], [0.51, 2.15, 13.7], [2.03, 0.0, 13.98], [4.96, 5.08, 13.98], [3.44, 2.93, 14.26], [0.51, 8.01, 14.26], [4.65, 8.05, 15.1], [1.72, 2.97, 15.1], [3.75, 9.52, 15.93], [0.82, 4.44, 15.93], [4.85, 1.76, 16.21], [1.92, 6.83, 16.21], [1.6, 1.51, 16.49], [4.54, 6.59, 16.49], [2.43, 0.0, 17.33], [5.36, 5.08, 17.33], [1.6, 8.64, 18.17], [4.54, 3.56, 18.17], [4.85, 8.4, 18.45], [1.92, 3.32, 18.45], [3.75, 0.63, 18.72], [0.82, 5.71, 18.72], [4.65, 2.1, 19.56], [1.72, 7.18, 19.56], [3.44, 7.22, 20.4], [0.51, 2.15, 20.4], [2.03, 0.0, 20.68], [4.96, 5.08, 20.68], [3.44, 2.93, 20.96], [0.51, 8.01, 20.96], [4.61, 8.05, 21.81], [1.76, 2.97, 21.8], [3.82, 9.57, 22.72], [0.86, 4.42, 22.58], [4.89, 1.78, 22.8], [1.81, 6.75, 22.8], [1.7, 1.55, 23.3], [4.45, 6.54, 23.1], [2.46, 0.03, 24.13], [4.65, 5.32, 24.59], [1.6, 8.61, 24.72], [4.41, 3.41, 24.71], [4.87, 8.33, 25.06], [1.6, 3.72, 24.99], [3.82, 0.45, 25.99], [0.4, 5.96, 25.57], [4.37, 2.21, 26.11], [1.92, 7.14, 25.92], [3.39, 5.94, 26.06], [2.43, 2.54, 46.62], [5.24, 2.54, 46.62], [2.58, 5.72, 46.72], [5.09, 5.72, 46.72], [3.84, 3.63, 46.02], [3.84, 5.19, 46.02], [0.9, 5.65, 45.86], [0.91, 2.69, 45.57], [3.84, 5.69, 44.55], [3.83, 2.68, 44.28], [0.9, 3.22, 44.12], [0.91, 4.77, 44.13], [2.15, 2.69, 43.39], [5.52, 2.7, 43.39], [2.36, 5.75, 43.35], [5.32, 5.76, 43.35], [2.39, 3.22, 41.57], [5.28, 3.21, 41.58], [2.58, 5.23, 41.52], [5.09, 5.25, 41.52], [3.83, 2.23, 40.77], [3.83, 5.76, 40.78], [0.9, 5.2, 40.6], [0.9, 3.18, 40.36], [3.83, 5.21, 39.34], [3.83, 3.19, 39.09], [0.9, 2.63, 38.92], [0.9, 6.16, 38.93], [2.15, 3.16, 38.18], [5.51, 3.14, 38.18], [2.35, 5.17, 38.12], [5.32, 5.18, 38.12], [2.39, 2.64, 36.35], [5.28, 2.63, 36.35], [2.58, 5.68, 36.29], [5.08, 5.7, 36.29], [3.83, 3.62, 35.55], [3.83, 5.17, 35.55], [0.9, 5.73, 35.38], [0.9, 2.67, 35.13], [3.83, 5.72, 34.11], [3.83, 2.66, 33.87], [0.9, 3.22, 33.7], [0.9, 4.77, 33.7], [2.16, 2.71, 32.95], [5.52, 2.69, 32.95], [2.35, 5.75, 32.9], [5.32, 5.76, 32.9], [2.35, 3.19, 31.08], [5.27, 3.19, 31.11], [2.58, 5.2, 31.04], [5.09, 5.21, 31.1], [3.82, 2.24, 30.28], [3.85, 5.74, 30.34], [0.87, 5.15, 30.07], [0.85, 3.09, 29.78], [3.9, 5.22, 28.89], [3.9, 3.31, 28.67], [0.93, 2.56, 28.33], [0.91, 6.2, 28.51], [2.19, 3.14, 27.65], [5.52, 3.02, 27.54], [2.49, 5.28, 27.66], [5.13, 5.77, 27.22], [2.43, 7.61, 46.62], [5.24, 7.61, 46.62], [2.58, 0.64, 46.72], [5.09, 0.64, 46.72], [3.84, 8.7, 46.02], [3.84, 0.11, 46.02], [0.9, 0.57, 45.86], [0.91, 7.77, 45.57], [3.84, 0.61, 44.55], [3.83, 7.76, 44.28], [0.9, 8.3, 44.12], [0.91, 9.84, 44.13], [2.15, 7.77, 43.39], [5.52, 7.77, 43.39], [2.36, 0.67, 43.35], [5.32, 0.68, 43.35], [2.39, 8.3, 41.57], [5.28, 8.29, 41.58], [2.58, 0.15, 41.52], [5.09, 0.17, 41.52], [3.83, 7.31, 40.77], [3.83, 0.68, 40.78], [0.9, 0.13, 40.6], [0.9, 8.26, 40.36], [3.83, 0.14, 39.34], [3.83, 8.27, 39.09], [0.9, 7.71, 38.92], [0.9, 1.08, 38.93], [2.15, 8.24, 38.18], [5.51, 8.22, 38.18], [2.35, 0.09, 38.12], [5.32, 0.1, 38.12], [2.39, 7.72, 36.35], [5.28, 7.71, 36.35], [2.58, 0.6, 36.29], [5.08, 0.62, 36.29], [3.83, 8.7, 35.55], [3.83, 0.09, 35.55], [0.9, 0.65, 35.38], [0.9, 7.75, 35.13], [3.83, 0.64, 34.11], [3.83, 7.74, 33.87], [0.9, 8.3, 33.7], [0.9, 9.85, 33.7], [2.16, 7.79, 32.95], [5.52, 7.77, 32.95], [2.35, 0.68, 32.9], [5.32, 0.68, 32.9], [2.39, 8.31, 31.14], [5.28, 8.32, 31.13], [2.58, 0.19, 31.09], [5.09, 0.2, 31.07], [3.84, 7.29, 30.36], [3.83, 0.69, 30.33], [0.92, 0.15, 30.08], [0.91, 8.31, 29.93], [3.81, 0.1, 28.91], [3.78, 8.25, 28.69], [0.87, 7.74, 28.51], [0.96, 1.01, 28.29], [2.11, 8.25, 27.71], [5.46, 8.22, 27.77], [2.52, 0.07, 27.44], [5.2, 0.05, 27.66]], "largest_force_eV_per_A": 0.013}, "notes_on_the_results": {"warnings": ["BaZnO₂'s bare levels, and so the dipole, are those of its partly filled plane, and may be far from a real surface's. So may the line-up, where the crystals hardly bond.", "The joined cell has rearranged, moving an atom of O in BaZnO₂ by 1.7 Å, and another search could end elsewhere.", "Alone, the slab of BaZnO₂ has rearranged, moving an atom of O by 2.4 Å. Its bare levels are that slab's, and the work is measured against it."]}, "run_times": ["structure search with the learned potential PET-MAD and D3 (200 atoms): 730 s on 16 vCPUs (AMD EPYC).", "r²SCAN+rVV10 potentials and edges of a bulk crystal in our DFT code, 2 runs (12 to 32 atoms): 7 to 10 s each on 16 vCPUs (AMD EPYC, Intel Xeon).", "HSE06 band edges of a bulk crystal in our DFT code (12 atoms): 13 s on 16 vCPUs (AMD EPYC).", "HSE06 band edges of a bulk crystal in our DFT code (32 atoms): 6 s on 60 vCPUs (AMD EPYC).", "r²SCAN+rVV10 relaxation of a slab in our DFT code, 7 runs (72 to 200 atoms): 47 to 1,937 s each on 16 vCPUs (AMD EPYC, Intel Xeon).", "r²SCAN+rVV10 single point of a slab in our DFT code, 7 runs (72 to 200 atoms): 28 to 245 s each on 16 vCPUs (AMD EPYC, Intel Xeon)."]}